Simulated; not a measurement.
{"formula": "Ba2Te3O8", "space_group": "C2/c", "property": "infrared spectrum", "method": {"name": "r²SCAN+rVV10, from the harmonic vibrations at Γ and the Born charges, with the response to a field in r²SCAN", "program": "dft", "known_error": "In our tests of r²SCAN on 200 measured infrared and Raman lines of 41 crystals, half of the frequencies were within 1.6% and nine in ten within 7%, soft ones worst, but no intensity was compared with a measurement."}, "notes": ["By symmetry, the optical modes are 19Ag + 20Bg, seen in Raman spectra alone; and 18Au + 18Bu, seen in infrared spectra alone.", "Only a few kinds of bond are examined in naming a mode's motion, so it may also stretch others.", "The lines are at their harmonic, transverse frequencies. Stability away from Γ wasn't calculated. Intensities are areas, averaged over directions and for a mole of the formula as it's written. A relative one has the largest as 100, and is null where symmetry forbids the line. Brackets give the direction of the field that is absorbed. Only the main shares of the kinetic energy are given.", "The values leave out spin–orbit coupling.", "The remaining notes are on the crystal's structure and ground state.", "The gap in r²SCAN+rVV10 is typically 20 to 30% too narrow, by our tests."], "caution": "Some of these results are doubtful; see the notes after them.", "values": {"infrared_active_lines": 36, "strongest_line_cm-1": 249, "its_intensity_km_per_mol": 899, "total_intensity_km_per_mol": 6682, "highest_polar_longitudinal_frequency_cm-1": 783, "lines": [{"frequency_cm-1": 23, "symmetry": "Ag", "relative_intensity": null, "raman_active": true, "kinetic_energy": "Te 52%, Ba 33%, O 15%", "motion": "shifts Te₃O₈ groups"}, {"frequency_cm-1": 27, "symmetry": "Bg", "relative_intensity": null, "raman_active": true, "kinetic_energy": "Te 61%, Ba 23%, O 15%"}, {"frequency_cm-1": 31, "symmetry": "Bg", "relative_intensity": null, "raman_active": true, "kinetic_energy": "Te 60%, Ba 21%, O 19%"}, {"frequency_cm-1": 39, "symmetry": "Bu (⊥ b)", "relative_intensity": 0, "raman_active": false, "kinetic_energy": "Te 55%, Ba 27%, O 18%", "motion": "turns Te₃O₈ groups"}, {"frequency_cm-1": 63, "symmetry": "Bg", "relative_intensity": null, "raman_active": true, "kinetic_energy": "O 62%, Te 23%", "motion": "bends Te₃O₈ groups"}, {"frequency_cm-1": 67, "symmetry": "Au (∥ b)", "relative_intensity": 0, "raman_active": false, "kinetic_energy": "Te 55%, O 23%, Ba 22%", "motion": "bends Te₃O₈ groups"}, {"frequency_cm-1": 70, "symmetry": "Ag", "relative_intensity": null, "raman_active": true, "kinetic_energy": "Te 51%, Ba 33%, O 16%"}, {"frequency_cm-1": 71, "symmetry": "Bu (⊥ b)", "relative_intensity": 0, "raman_active": false, "kinetic_energy": "O 40%, Te 34%, Ba 26%"}, {"frequency_cm-1": 73, "symmetry": "Au (∥ b)", "relative_intensity": 0, "raman_active": false, "kinetic_energy": "Ba 68%, O 27%"}, {"frequency_cm-1": 74, "symmetry": "Bg", "relative_intensity": null, "raman_active": true, "kinetic_energy": "O 47%, Te 35%, Ba 18%"}, {"frequency_cm-1": 80, "symmetry": "Ag", "relative_intensity": null, "raman_active": true, "kinetic_energy": "Te 58%, Ba 28%"}, {"frequency_cm-1": 81, "symmetry": "Bg", "relative_intensity": null, "raman_active": true, "kinetic_energy": "Ba 51%, Te 28%, O 21%"}, {"frequency_cm-1": 82, "symmetry": "Ag", "relative_intensity": null, "raman_active": true, "kinetic_energy": "Ba 60%, Te 25%"}, {"frequency_cm-1": 87, "symmetry": "Bu (⊥ b)", "relative_intensity": 8, "raman_active": false, "kinetic_energy": "O 73%", "motion": "bends Te₃O₈ groups"}, {"frequency_cm-1": 87, "symmetry": "Au (∥ b)", "relative_intensity": 0, "raman_active": false, "kinetic_energy": "Te 48%, Ba 36%, O 16%"}, {"frequency_cm-1": 99, "symmetry": "Bu (⊥ b)", "relative_intensity": 5, "raman_active": false, "kinetic_energy": "Te 59%, O 25%, Ba 16%"}, {"frequency_cm-1": 106, "symmetry": "Ag", "relative_intensity": null, "raman_active": true, "kinetic_energy": "Te 48%, O 33%, Ba 19%", "motion": "bends Te₃O₈ groups"}, {"frequency_cm-1": 107, "symmetry": "Au (∥ b)", "relative_intensity": 3, "raman_active": false, "kinetic_energy": "Te 50%, Ba 29%, O 21%"}, {"frequency_cm-1": 108, "symmetry": "Bg", "relative_intensity": null, "raman_active": true, "kinetic_energy": "Te 43%, O 42%, Ba 16%"}, {"frequency_cm-1": 112, "symmetry": "Bg", "relative_intensity": null, "raman_active": true, "kinetic_energy": "Ba 57%, Te 31%"}, {"frequency_cm-1": 120, "symmetry": "Au (∥ b)", "relative_intensity": 0, "raman_active": false, "kinetic_energy": "Te 53%, O 35%", "motion": "bends Te₃O₈ groups"}, {"frequency_cm-1": 122, "symmetry": "Bu (⊥ b)", "relative_intensity": 9, "raman_active": false, "kinetic_energy": "Ba 42%, O 30%, Te 28%"}, {"frequency_cm-1": 123, "symmetry": "Bg", "relative_intensity": null, "raman_active": true, "kinetic_energy": "Te 50%, Ba 32%, O 19%"}, {"frequency_cm-1": 127, "symmetry": "Ag", "relative_intensity": null, "raman_active": true, "kinetic_energy": "Ba 45%, Te 36%, O 19%"}, {"frequency_cm-1": 132, "symmetry": "Au (∥ b)", "relative_intensity": 5, "raman_active": false, "kinetic_energy": "Ba 57%, Te 36%"}, {"frequency_cm-1": 136, "symmetry": "Ag", "relative_intensity": null, "raman_active": true, "kinetic_energy": "Ba 58%, Te 22%, O 20%"}, {"frequency_cm-1": 139, "symmetry": "Bu (⊥ b)", "relative_intensity": 7, "raman_active": false, "kinetic_energy": "Ba 55%, Te 33%"}, {"frequency_cm-1": 144, "symmetry": "Au (∥ b)", "relative_intensity": 3, "raman_active": false, "kinetic_energy": "O 63%, Ba 27%", "motion": "bends Te₃O₈ groups"}, {"frequency_cm-1": 144, "symmetry": "Bu (⊥ b)", "relative_intensity": 0, "raman_active": false, "kinetic_energy": "O 56%, Te 27%, Ba 17%", "motion": "bends Te₃O₈ groups"}, {"frequency_cm-1": 145, "symmetry": "Ag", "relative_intensity": null, "raman_active": true, "kinetic_energy": "O 76%", "motion": "bends Te₃O₈ groups"}, {"frequency_cm-1": 158, "symmetry": "Bg", "relative_intensity": null, "raman_active": true, "kinetic_energy": "O 50%, Ba 28%, Te 21%", "motion": "bends Te₃O₈ groups"}, {"frequency_cm-1": 166, "symmetry": "Bg", "relative_intensity": null, "raman_active": true, "kinetic_energy": "Te 40%, Ba 32%, O 28%"}, {"frequency_cm-1": 168, "symmetry": "Bu (⊥ b)", "relative_intensity": 9, "raman_active": false, "kinetic_energy": "Te 47%, O 28%, Ba 25%", "motion": "bends Te₃O₈ groups"}, {"frequency_cm-1": 185, "symmetry": "Au (∥ b)", "relative_intensity": 0, "raman_active": false, "kinetic_energy": "O 82%", "motion": "bends Te₃O₈ groups"}, {"frequency_cm-1": 185, "symmetry": "Ag", "relative_intensity": null, "raman_active": true, "kinetic_energy": "O 82%", "motion": "bends Te₃O₈ groups"}, {"frequency_cm-1": 202, "symmetry": "Bg", "relative_intensity": null, "raman_active": true, "kinetic_energy": "O 83%, Te 17%", "motion": "bends Te₃O₈ groups"}, {"frequency_cm-1": 203, "symmetry": "Bu (⊥ b)", "relative_intensity": 0, "raman_active": false, "kinetic_energy": "O 81%, Te 18%", "motion": "bends Te₃O₈ groups"}, {"frequency_cm-1": 249, "symmetry": "Bu (⊥ b)", "relative_intensity": 100, "raman_active": false, "kinetic_energy": "O 87%", "motion": "bends Te₃O₈ groups"}, {"frequency_cm-1": 267, "symmetry": "Bg", "relative_intensity": null, "raman_active": true, "kinetic_energy": "O 89%", "motion": "bends Te₃O₈ groups"}, {"frequency_cm-1": 268, "symmetry": "Ag", "relative_intensity": null, "raman_active": true, "kinetic_energy": "O 97%", "motion": "bends Te₃O₈ groups"}, {"frequency_cm-1": 268, "symmetry": "Au (∥ b)", "relative_intensity": 16, "raman_active": false, "kinetic_energy": "O 94%", "motion": "bends Te₃O₈ groups"}, {"frequency_cm-1": 285, "symmetry": "Ag", "relative_intensity": null, "raman_active": true, "kinetic_energy": "O 86%", "motion": "bends Te₃O₈ groups"}, {"frequency_cm-1": 287, "symmetry": "Au (∥ b)", "relative_intensity": 3, "raman_active": false, "kinetic_energy": "O 86%", "motion": "bends Te₃O₈ groups"}, {"frequency_cm-1": 302, "symmetry": "Au (∥ b)", "relative_intensity": 8, "raman_active": false, "kinetic_energy": "O 84%", "motion": "bends Te₃O₈ groups"}, {"frequency_cm-1": 308, "symmetry": "Ag", "relative_intensity": null, "raman_active": true, "kinetic_energy": "O 84%, Te 15%", "motion": "bends Te₃O₈ groups"}, {"frequency_cm-1": 308, "symmetry": "Bu (⊥ b)", "relative_intensity": 67, "raman_active": false, "kinetic_energy": "O 86%", "motion": "bends Te₃O₈ groups"}, {"frequency_cm-1": 316, "symmetry": "Ag", "relative_intensity": null, "raman_active": true, "kinetic_energy": "O 90%", "motion": "bends Te₃O₈ groups"}, {"frequency_cm-1": 318, "symmetry": "Bg", "relative_intensity": null, "raman_active": true, "kinetic_energy": "O 91%", "motion": "bends Te₃O₈ groups"}, {"frequency_cm-1": 326, "symmetry": "Au (∥ b)", "relative_intensity": 0, "raman_active": false, "kinetic_energy": "O 93%", "motion": "bends Te₃O₈ groups"}, {"frequency_cm-1": 326, "symmetry": "Bu (⊥ b)", "relative_intensity": 41, "raman_active": false, "kinetic_energy": "O 91%", "motion": "bends Te₃O₈ groups"}, {"frequency_cm-1": 335, "symmetry": "Bg", "relative_intensity": null, "raman_active": true, "kinetic_energy": "O 81%, Te 17%", "motion": "bends Te₃O₈ groups"}, {"frequency_cm-1": 367, "symmetry": "Bu (⊥ b)", "relative_intensity": 31, "raman_active": false, "kinetic_energy": "O 88%", "motion": "bends Te₃O₈ groups"}, {"frequency_cm-1": 367, "symmetry": "Ag", "relative_intensity": null, "raman_active": true, "kinetic_energy": "O 94%", "motion": "bends Te₃O₈ groups"}, {"frequency_cm-1": 370, "symmetry": "Au (∥ b)", "relative_intensity": 0, "raman_active": false, "kinetic_energy": "O 93%", "motion": "bends Te₃O₈ groups"}, {"frequency_cm-1": 372, "symmetry": "Bg", "relative_intensity": null, "raman_active": true, "kinetic_energy": "O 90%", "motion": "bends Te₃O₈ groups"}, {"frequency_cm-1": 464, "symmetry": "Bu (⊥ b)", "relative_intensity": 29, "raman_active": false, "kinetic_energy": "O 96%"}, {"frequency_cm-1": 464, "symmetry": "Bg", "relative_intensity": null, "raman_active": true, "kinetic_energy": "O 96%", "motion": "stretches Te–O"}, {"frequency_cm-1": 474, "symmetry": "Ag", "relative_intensity": null, "raman_active": true, "kinetic_energy": "O 95%", "motion": "stretches Te–O"}, {"frequency_cm-1": 475, "symmetry": "Au (∥ b)", "relative_intensity": 15, "raman_active": false, "kinetic_energy": "O 94%", "motion": "stretches Te–O"}, {"frequency_cm-1": 559, "symmetry": "Bu (⊥ b)", "relative_intensity": 97, "raman_active": false, "kinetic_energy": "O 89%", "motion": "stretches Te–O"}, {"frequency_cm-1": 575, "symmetry": "Bg", "relative_intensity": null, "raman_active": true, "kinetic_energy": "O 89%", "motion": "stretches Te–O"}, {"frequency_cm-1": 609, "symmetry": "Ag", "relative_intensity": null, "raman_active": true, "kinetic_energy": "O 93%", "motion": "stretches Te–O"}, {"frequency_cm-1": 613, "symmetry": "Au (∥ b)", "relative_intensity": 29, "raman_active": false, "kinetic_energy": "O 92%", "motion": "stretches Te–O"}, {"frequency_cm-1": 702, "symmetry": "Bu (⊥ b)", "relative_intensity": 98, "raman_active": false, "kinetic_energy": "O 88%", "motion": "stretches Te–O antisymmetrically"}, {"frequency_cm-1": 712, "symmetry": "Ag", "relative_intensity": null, "raman_active": true, "kinetic_energy": "O 88%", "motion": "stretches Te–O antisymmetrically"}, {"frequency_cm-1": 715, "symmetry": "Bg", "relative_intensity": null, "raman_active": true, "kinetic_energy": "O 88%", "motion": "stretches Te–O antisymmetrically"}, {"frequency_cm-1": 726, "symmetry": "Bu (⊥ b)", "relative_intensity": 27, "raman_active": false, "kinetic_energy": "O 87%", "motion": "stretches Te–O antisymmetrically"}, {"frequency_cm-1": 730, "symmetry": "Au (∥ b)", "relative_intensity": 48, "raman_active": false, "kinetic_energy": "O 88%", "motion": "stretches Te–O antisymmetrically"}, {"frequency_cm-1": 740, "symmetry": "Bg", "relative_intensity": null, "raman_active": true, "kinetic_energy": "O 89%", "motion": "stretches Te–O"}, {"frequency_cm-1": 757, "symmetry": "Bu (⊥ b)", "relative_intensity": 45, "raman_active": false, "kinetic_energy": "O 92%", "motion": "stretches Te–O symmetrically"}, {"frequency_cm-1": 758, "symmetry": "Au (∥ b)", "relative_intensity": 23, "raman_active": false, "kinetic_energy": "O 92%", "motion": "stretches Te–O"}, {"frequency_cm-1": 760, "symmetry": "Ag", "relative_intensity": null, "raman_active": true, "kinetic_energy": "O 92%", "motion": "stretches Te–O symmetrically"}, {"frequency_cm-1": 761, "symmetry": "Au (∥ b)", "relative_intensity": 11, "raman_active": false, "kinetic_energy": "O 91%", "motion": "stretches Te–O symmetrically"}, {"frequency_cm-1": 772, "symmetry": "Ag", "relative_intensity": null, "raman_active": true, "kinetic_energy": "O 92%", "motion": "stretches Te–O symmetrically"}, {"frequency_cm-1": 775, "symmetry": "Bg", "relative_intensity": null, "raman_active": true, "kinetic_energy": "O 90%", "motion": "stretches Te–O"}]}, "structure": {"cell": {"a": 14.74, "b": 6.309, "c": 13.724, "beta": 98.93}, "sites": [["Ba", "8f", 0.2248, 0.1301, 0.3528], ["Te", "4e", 0, 0.8442, 0.25], ["Te", "8f", 0.1183, 0.0955, 0.084], ["O", "8f", 0.0522, 0.0245, 0.3496], ["O", "8f", 0.1219, 0.1225, 0.6843], ["O", "8f", 0.1738, 0.3016, 0.1693], ["O", "8f", 0.2202, 0.021, 0.5394]], "relaxed_in": "r²SCAN+rVV10", "starting_structure": "a guess, made by putting other elements into another crystal's structure, and relaxing or resizing it with learned potentials"}, "ground_state": {"method": "r²SCAN+rVV10", "program": "dft", "energy_above_hull_meV_per_atom": 96, "magnetic_order": "none"}, "notes_on_the_results": {"notes": ["The second strongest line, at 702 cm⁻¹, is 98% as strong as the strongest, so a small error could make them change places.", "The Born charges, as means over directions and each element's atoms, are 2.66 for Ba, 2.88 for Te and −1.74 for O. A line's dipole needn't follow from the mean Born charges, since their principal values run from 1.40 to 5.37 for Te and from −3.38 to −0.62 for O."]}, "run_times": {"this_property": ["r²SCAN+rVV10 finite-difference Γ-point phonons with their ground state (26 atoms, 16 k-points): 2.8 min on 16 vCPUs (AMD EPYC).", "r²SCAN DFPT permittivity and Born charges with their ground state (26 atoms, 16 k-points, further k-points of its own for the field's response): 28 s on 16 vCPUs (Intel Xeon).", "Together these used 53 vCPU-minutes."]}}